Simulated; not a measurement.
{"material": "Cmc2₁ Zn₂PN₃(100) on P2₁ HfZrO₄(10-2) [ferroelectric hafnia (210)]", "family": "junctions of semiconductors and insulators", "design": {"substrate": "HfZrO4 P2_1", "film": "Zn2PN3", "fit": 1}, "method": "One abrupt interface between two stoichiometric slabs in vacuum, at 0 K, with the film strained to the substrate. Indices are on the axes of each space group's standard setting. Each crystal was relaxed beforehand in r²SCAN+rVV10 in VASP. The learned potential PET-MAD ranked its faces and endings, and with D3 chose the arrangement, and but for magnetic metals and some other magnets set the film's thinning and inner displacements and each slab's far face, which DFT holds as they are. r²SCAN+rVV10 in our DFT code (PAW, 480 eV, dipole correction) relaxed up to 6 Å on each side of the interface, and the same atoms of each slab alone, for up to three pairs of endings. The values are those of the pair with the highest work of separation less the cost of its two cuts, which is the potential's less what the bare slabs gain in DFT. Band edges are those of the unstrained bulk crystals in HSE06, plus any spin–orbit shift from r²SCAN in VASP, lined up by the atoms' potentials in each slab's middle, and followed to the interface along any field there.", "check_against_measurements": {"summary": "The valence offsets were compared with published measurements on 103 pairs, whatever face was measured, and the conduction offsets on 40, many of them derived from measured gaps. They were 0.91 and 0.93 eV off (root mean square). Half of the valence offsets were within 0.38 eV, but 19 missed by over 1 eV, and the worst by 3.9 eV. Sorted afterwards, those with a face that is said to be made neutral by a partly filled plane, or with a warning of a field, did no better than predicting no change, and those with a gap of over 6 eV were about 1.2 eV off. The work and the dipole are unchecked. About a fifth of the library was added after this comparison: most of its magnets, ordered alloys and semimetals, every crystal of over 24 atoms, and those with Pr, Nd or a noble gas.", "properties": {"valence offset": {"bar": "missed, with a mean error in a change of 0.92 eV, against a bar of 0.35 and 1.76 for predicting no change", "least_change_taken_as_resolved": "0.95 eV"}, "conduction offset": {"bar": "missed, with a mean error in a change of 0.70 eV, against a bar of 0.35 and 1.42 for predicting no change", "least_change_taken_as_resolved": "0.95 eV"}}}, "warnings": ["HfZrO₄ is a small ordered cell, which stands for a crystal whose mixed atoms are usually disordered. Its gap and band edges may differ from a random one's by a few tenths of an eV.", "Nothing tests how far the two crystals would react in time, or whether this interface could be grown. Other faces, endings or oxygen contents can give very different values."], "substrate": {"formula": "HfZrO4", "space_group": "P2_1", "lattice_lengths_A": [5.039, 5.06, 5.247], "face": "(10-2)", "cells_in_the_ending": 1, "outer_planes_before_relaxing": "HfO, ZrO at 0.3 Å, O₃ at 0.7 Å, O₂ at 1.1 Å", "on_the_relaxed_bare_face": "each element's outermost atom lies at a depth of 0.0 Å for O, 0.7 Å for Zr and 0.9 Å for Hf", "hse06_gap_eV": 5.72, "r2scan_rvv10_gap_without_spin_orbit_coupling_eV": 4.6, "spin_orbit_coupling_included": true, "bare_ionisation_energy_eV": 7.68, "bare_electron_affinity_eV": 1.96}, "film": {"formula": "Zn2PN3", "space_group": "Cmc2_1", "lattice_lengths_A": [9.309, 5.438, 4.92], "face": "(100)", "cells_in_the_ending": 1, "outer_planes_before_relaxing": "Zn₂N₂, P₂N₂ at 1.5 Å, Zn₂N₂ at 3.0 Å", "on_the_relaxed_bare_face": "each element's outermost atom lies at a depth of 0.0 Å for N, 0.1 Å for Zn and 1.3 Å for P", "note": "The lattice lengths are the unstrained crystal's, and the bare levels the strained film's.", "hse06_gap_eV": 4.21, "r2scan_rvv10_gap_without_spin_orbit_coupling_eV": 3.13, "spin_orbit_coupling_included": true, "bare_ionisation_energy_eV": 6.35, "bare_electron_affinity_eV": 2.13}, "fit": "2 cells of Zn₂PN₃(100) on 1 of HfZrO₄(10-2), with [001] along [010], in 57.5 Å² and 192 atoms; the film is strained by +4.5% and +2.9% in the plane and −2.1% along its normal", "values": {"valence_offset_eV": 1.62, "conduction_offset_eV": 0.11, "work_of_separation_J_per_m2": 1.68, "shortest_distance_across_A": 1.94, "interface_dipole_eV": 0.29, "alignment": "between types I and II, as the two conduction edges are nearly level"}, "standard_errors": {}, "definitions": {"valence_offset_eV": "The film's valence edge less the substrate's.", "conduction_offset_eV": "The film's conduction edge less the substrate's.", "work_of_separation_J_per_m2": "The energy to part the interface into two relaxed slabs, with the film still strained.", "shortest_distance_across_A": "The shortest distance between an atom of the substrate and one of the film.", "interface_dipole_eV": "How far joining raises the film's levels against the substrate's, from where a common vacuum level puts them."}, "search": ["the learned potential PET-MAD, with D3's dispersion, relaxed 32 placings, and has a work of separation of 1.71 J/m² for this one", "HfZrO₄ ends, before relaxing and in one cell of its face, in HfO, ZrO at 0.3 Å, O₃ at 0.7 Å, O₂ at 1.1 Å", "Zn₂PN₃ ends, before relaxing and in one cell of its face, in Zn₂N₂, P₂N₂ at 1.5 Å, Zn₂N₂ at 3.0 Å", "HfZrO₄'s indices are on its ordered cell's axes, and its (10-2) is the (210) face of its parent ferroelectric hafnia"], "other_endings": [], "bonding": "shortest distance across 1.94 Å (Zn–O, the film's atom first); contacts within 1.17 times their covalent radii and 0.7 Å of both atoms' shortest: Zn–O 7.0 per nm² at 1.94–2.15 Å, N–Zr 1.7 per nm² at 2.40 Å, N–Hf 3.5 per nm² at 2.46–2.51 Å", "structure": {"cell_A": [[5.06, 0.0, 0.0], [0.0, 11.362, 0.0], [0.0, 0.0, 50.4]], "symbols": "Hf O Zr O O O O O O Zr O Hf Hf O Zr O O O O O O Zr O Hf Hf O Zr O O O O O O Zr O Hf Hf O Zr O O O O O O Zr O Hf Hf O Zr O O O O O O Zr O Hf Hf O Zr O O O O O O Zr O Hf Hf O Zr O O O O O O Zr O Hf Hf O Zr O O O O O O Zr O Hf Zn Zn N N P P N N N N Zn Zn Zn Zn N N P P N N N N Zn Zn Zn Zn N N P P N N N N Zn Zn Zn Zn N N P P N N N N Zn Zn Zn Zn N N P P N N N N Zn Zn Zn Zn N N P P N N N N Zn Zn Zn Zn N N P P N N N N Zn Zn Zn Zn N N P P N N N N Zn Zn", "substrate_atoms": 96, "positions_from_the_learned_potential_A": [[0.44, 0.66, 8.07], [1.59, 10.68, 7.25], [2.37, 6.41, 7.88], [1.37, 4.87, 7.2], [1.16, 8.02, 8.03], [3.64, 8.15, 8.2], [1.6, 2.28, 8.2], [4.15, 2.33, 8.28], [4.14, 5.68, 8.59], [0.26, 3.96, 8.63], [4.07, 10.92, 8.94], [2.39, 9.62, 8.76], [4.94, 7.5, 9.62], [1.58, 6.12, 9.71], [2.73, 2.02, 9.89], [1.51, 0.15, 9.75], [1.37, 3.62, 10.34], [3.89, 3.71, 10.54], [1.19, 8.99, 10.44], [3.7, 9.06, 10.64], [4.38, 1.26, 10.96], [4.96, 10.68, 10.99], [4.27, 6.4, 11.25], [2.57, 5.19, 11.29], [0.07, 2.92, 12.04], [1.86, 1.8, 11.99], [2.49, 8.79, 12.33], [1.8, 6.89, 12.33], [1.25, 10.52, 12.65], [3.78, 10.61, 12.8], [1.25, 4.48, 12.82], [3.78, 4.56, 12.96], [4.36, 8.2, 13.25], [5.04, 6.28, 13.28], [4.34, 1.87, 13.58], [2.52, 0.74, 13.58], [5.05, 9.88, 14.36], [1.8, 8.74, 14.36], [2.51, 4.34, 14.66], [1.83, 2.42, 14.69], [1.25, 6.05, 14.98], [3.78, 6.14, 15.13], [1.25, 0.01, 15.14], [3.78, 0.09, 15.29], [4.36, 3.73, 15.58], [5.04, 1.81, 15.61], [4.34, 8.77, 15.91], [2.52, 7.63, 15.91], [5.05, 5.41, 16.69], [1.8, 4.27, 16.69], [2.51, 11.23, 16.99], [1.83, 9.31, 17.02], [1.25, 1.58, 17.31], [3.78, 1.67, 17.45], [1.25, 6.9, 17.47], [3.78, 6.98, 17.62], [4.36, 10.62, 17.9], [5.04, 8.7, 17.93], [4.34, 4.3, 18.23], [2.52, 3.16, 18.24], [5.05, 0.94, 19.02], [1.8, 11.16, 19.02], [2.51, 6.76, 19.32], [1.83, 4.84, 19.35], [1.25, 8.47, 19.63], [3.78, 8.56, 19.78], [1.25, 2.43, 19.8], [3.78, 2.49, 19.93], [4.36, 6.15, 20.24], [5.03, 4.22, 20.25], [4.36, 11.18, 20.58], [2.53, 10.06, 20.54], [0.01, 7.81, 21.32], [1.77, 6.67, 21.36], [2.52, 2.3, 21.64], [1.88, 0.38, 21.69], [1.23, 3.99, 22.02], [3.75, 4.11, 22.02], [1.28, 9.34, 22.1], [3.83, 9.37, 22.24], [4.4, 1.72, 22.51], [0.03, 11.13, 22.57], [4.17, 6.86, 22.93], [2.45, 5.54, 22.96], [5.01, 3.37, 23.65], [1.8, 2.14, 23.75], [2.61, 9.14, 23.85], [1.63, 7.3, 24.02], [1.34, 10.69, 24.54], [3.75, 11.04, 24.11], [1.19, 4.87, 24.56], [3.77, 4.89, 24.39], [4.04, 8.41, 25.18], [4.92, 6.55, 24.84], [4.28, 2.27, 25.22], [2.71, 1.03, 25.15], [3.64, 0.5, 43.07], [1.11, 2.02, 43.07], [1.74, 0.18, 43.2], [4.27, 2.34, 43.2], [3.84, 3.19, 41.9], [1.31, 10.69, 41.9], [2.09, 3.46, 41.9], [4.62, 10.42, 41.9], [4.22, 2.39, 40.52], [1.69, 0.13, 40.51], [1.18, 2.12, 40.31], [3.71, 0.4, 40.31], [3.71, 3.22, 38.78], [1.18, 10.65, 38.78], [1.69, 3.01, 38.61], [4.21, 10.87, 38.61], [3.81, 0.35, 37.28], [1.28, 2.16, 37.28], [2.08, 0.62, 37.28], [4.61, 1.89, 37.28], [4.22, 10.87, 35.95], [1.69, 3.01, 35.95], [1.18, 10.66, 35.79], [3.71, 3.22, 35.79], [3.72, 0.37, 34.21], [1.18, 2.14, 34.21], [1.69, 0.17, 34.05], [4.21, 2.35, 34.05], [3.81, 3.19, 32.72], [1.28, 10.69, 32.72], [2.08, 3.46, 32.72], [4.61, 10.42, 32.73], [4.23, 2.35, 31.4], [1.7, 0.15, 31.39], [1.19, 2.13, 31.21], [3.73, 0.37, 31.22], [3.72, 3.23, 29.68], [1.21, 10.64, 29.62], [1.69, 3.07, 29.5], [4.26, 10.86, 29.49], [3.78, 0.4, 28.22], [1.34, 2.13, 28.22], [2.11, 0.67, 28.37], [4.65, 1.91, 28.23], [3.89, 11.0, 26.8], [1.87, 2.79, 26.82], [0.41, 10.09, 26.11], [3.85, 3.36, 26.8], [3.64, 6.18, 43.07], [1.11, 7.7, 43.07], [1.74, 5.86, 43.2], [4.27, 8.02, 43.2], [3.84, 8.87, 41.9], [1.31, 5.01, 41.9], [2.09, 9.14, 41.9], [4.62, 4.74, 41.9], [4.22, 8.07, 40.52], [1.69, 5.81, 40.51], [1.18, 7.8, 40.31], [3.71, 6.08, 40.31], [3.71, 8.91, 38.78], [1.18, 4.97, 38.78], [1.69, 8.69, 38.61], [4.21, 5.19, 38.61], [3.81, 6.03, 37.28], [1.28, 7.85, 37.28], [2.08, 6.3, 37.28], [4.61, 7.58, 37.28], [4.22, 5.19, 35.95], [1.69, 8.69, 35.95], [1.18, 4.98, 35.79], [3.71, 8.9, 35.79], [3.72, 6.05, 34.21], [1.18, 7.83, 34.21], [1.69, 5.85, 34.05], [4.21, 8.03, 34.05], [3.81, 8.87, 32.72], [1.28, 5.0, 32.72], [2.08, 9.14, 32.72], [4.61, 4.74, 32.73], [4.22, 8.04, 31.4], [1.68, 5.85, 31.4], [1.18, 7.82, 31.22], [3.71, 6.07, 31.24], [3.7, 8.91, 29.7], [1.18, 5.0, 29.66], [1.69, 8.63, 29.46], [4.2, 5.21, 29.51], [3.83, 6.06, 28.18], [1.21, 7.81, 28.13], [2.07, 6.25, 28.09], [4.53, 7.6, 28.23], [4.41, 5.32, 26.86], [1.48, 8.58, 26.76], [1.34, 4.71, 26.68], [3.35, 9.03, 26.95]], "relaxed_positions_A": [[0.44, 0.66, 8.07], [1.59, 10.68, 7.25], [2.37, 6.41, 7.88], [1.37, 4.87, 7.2], [1.16, 8.02, 8.03], [3.64, 8.15, 8.2], [1.6, 2.28, 8.2], [4.15, 2.33, 8.28], [4.14, 5.68, 8.59], [0.26, 3.96, 8.63], [4.07, 10.92, 8.94], [2.39, 9.62, 8.76], [4.94, 7.5, 9.62], [1.58, 6.12, 9.71], [2.73, 2.02, 9.89], [1.51, 0.15, 9.75], [1.37, 3.62, 10.34], [3.89, 3.71, 10.54], [1.19, 8.99, 10.44], [3.7, 9.06, 10.64], [4.38, 1.26, 10.96], [4.96, 10.68, 10.99], [4.27, 6.4, 11.25], [2.57, 5.19, 11.29], [0.07, 2.92, 12.04], [1.86, 1.8, 11.99], [2.49, 8.79, 12.33], [1.8, 6.89, 12.33], [1.25, 10.52, 12.65], [3.78, 10.61, 12.8], [1.25, 4.48, 12.82], [3.78, 4.56, 12.96], [4.36, 8.2, 13.25], [5.04, 6.28, 13.28], [4.34, 1.87, 13.58], [2.52, 0.74, 13.58], [5.05, 9.88, 14.36], [1.8, 8.74, 14.36], [2.51, 4.34, 14.66], [1.83, 2.42, 14.69], [1.25, 6.05, 14.98], [3.78, 6.14, 15.13], [1.25, 0.01, 15.14], [3.78, 0.09, 15.29], [4.36, 3.73, 15.58], [5.04, 1.81, 15.61], [4.34, 8.77, 15.91], [2.52, 7.63, 15.91], [5.05, 5.41, 16.69], [1.8, 4.27, 16.69], [2.51, 11.23, 16.99], [1.83, 9.31, 17.02], [1.25, 1.58, 17.31], [3.78, 1.67, 17.45], [1.25, 6.9, 17.47], [3.78, 6.98, 17.62], [4.36, 10.62, 17.9], [5.04, 8.7, 17.93], [4.34, 4.3, 18.23], [2.52, 3.16, 18.24], [5.05, 0.94, 19.02], [1.8, 11.16, 19.02], [2.51, 6.76, 19.32], [1.83, 4.84, 19.35], [1.25, 8.47, 19.63], [3.78, 8.56, 19.78], [1.25, 2.43, 19.8], [3.78, 2.49, 19.93], [4.37, 6.16, 20.23], [5.03, 4.22, 20.26], [4.37, 11.18, 20.57], [2.53, 10.07, 20.55], [0.0, 7.81, 21.33], [1.78, 6.68, 21.35], [2.52, 2.3, 21.65], [1.89, 0.38, 21.69], [1.23, 4.0, 22.01], [3.74, 4.12, 22.01], [1.28, 9.35, 22.1], [3.83, 9.38, 22.24], [4.41, 1.73, 22.49], [0.03, 11.14, 22.59], [4.18, 6.85, 22.92], [2.45, 5.55, 22.96], [5.01, 3.38, 23.66], [1.8, 2.15, 23.74], [2.6, 9.16, 23.86], [1.64, 7.31, 24.01], [1.32, 10.7, 24.53], [3.73, 11.06, 24.1], [1.19, 4.87, 24.56], [3.76, 4.9, 24.39], [4.05, 8.42, 25.17], [4.92, 6.55, 24.85], [4.27, 2.27, 25.2], [2.7, 1.05, 25.16], [3.64, 0.49, 43.07], [1.11, 2.0, 43.07], [1.74, 0.16, 43.19], [4.27, 2.33, 43.19], [3.84, 3.18, 41.89], [1.31, 10.67, 41.89], [2.09, 3.44, 41.89], [4.62, 10.41, 41.89], [4.22, 2.37, 40.51], [1.68, 0.12, 40.51], [1.18, 2.1, 40.3], [3.71, 0.39, 40.31], [3.71, 3.21, 38.78], [1.18, 10.64, 38.78], [1.69, 2.99, 38.6], [4.21, 10.86, 38.6], [3.81, 0.34, 37.28], [1.28, 2.15, 37.28], [2.08, 0.61, 37.27], [4.61, 1.88, 37.28], [4.22, 10.86, 35.95], [1.68, 2.99, 35.95], [1.18, 10.65, 35.79], [3.71, 3.2, 35.79], [3.72, 0.36, 34.21], [1.18, 2.13, 34.21], [1.69, 0.15, 34.05], [4.21, 2.34, 34.05], [3.81, 3.18, 32.72], [1.28, 10.67, 32.72], [2.08, 3.45, 32.72], [4.61, 10.4, 32.72], [4.22, 2.34, 31.39], [1.7, 0.13, 31.38], [1.19, 2.12, 31.21], [3.72, 0.36, 31.23], [3.72, 3.22, 29.68], [1.2, 10.62, 29.61], [1.69, 3.06, 29.49], [4.26, 10.84, 29.48], [3.77, 0.38, 28.22], [1.33, 2.11, 28.21], [2.1, 0.66, 28.37], [4.65, 1.88, 28.22], [3.88, 10.99, 26.78], [1.86, 2.76, 26.8], [0.41, 10.09, 26.13], [3.84, 3.35, 26.8], [3.64, 6.17, 43.07], [1.11, 7.68, 43.07], [1.74, 5.84, 43.19], [4.27, 8.01, 43.19], [3.84, 8.86, 41.89], [1.31, 4.99, 41.89], [2.09, 9.12, 41.89], [4.62, 4.73, 41.89], [4.22, 8.05, 40.51], [1.68, 5.8, 40.51], [1.18, 7.79, 40.3], [3.71, 6.07, 40.31], [3.71, 8.89, 38.78], [1.18, 4.96, 38.78], [1.69, 8.68, 38.6], [4.21, 5.18, 38.6], [3.81, 6.02, 37.28], [1.28, 7.83, 37.28], [2.08, 6.29, 37.27], [4.61, 7.56, 37.28], [4.22, 5.18, 35.95], [1.68, 8.67, 35.95], [1.18, 4.97, 35.79], [3.71, 8.88, 35.79], [3.72, 6.04, 34.21], [1.18, 7.81, 34.21], [1.69, 5.83, 34.05], [4.21, 8.02, 34.05], [3.81, 8.86, 32.72], [1.28, 4.99, 32.72], [2.08, 9.13, 32.72], [4.61, 4.72, 32.72], [4.22, 8.03, 31.39], [1.68, 5.83, 31.39], [1.18, 7.8, 31.22], [3.71, 6.05, 31.24], [3.69, 8.9, 29.69], [1.17, 4.99, 29.65], [1.69, 8.61, 29.45], [4.2, 5.19, 29.5], [3.83, 6.05, 28.18], [1.2, 7.79, 28.12], [2.08, 6.24, 28.08], [4.53, 7.58, 28.23], [4.42, 5.31, 26.84], [1.47, 8.56, 26.74], [1.34, 4.69, 26.69], [3.35, 9.0, 26.96]], "largest_force_eV_per_A": 0.059}, "run_times": ["structure search with the learned potential PET-MAD and D3 (192 atoms): 648 s on 16 vCPUs (AMD EPYC).", "r²SCAN+rVV10 potentials and edges of a bulk crystal in our DFT code, 2 runs (12 atoms): 5 to 9 s each on 16 vCPUs (AMD EPYC).", "HSE06 band edges of a bulk crystal in our DFT code, 2 runs (12 atoms): 9 to 15 s each on 16 vCPUs (AMD EPYC, Intel Xeon).", "r²SCAN+rVV10 relaxation of a slab in our DFT code, 3 runs (96 to 192 atoms): 89 to 1,058 s each on 16 vCPUs (Intel Xeon).", "r²SCAN+rVV10 single point of a slab in our DFT code, 3 runs (96 to 192 atoms): 47 to 254 s each on 16 vCPUs (Intel Xeon)."]}